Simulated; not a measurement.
{"series": "the Ge 2p line of Ge that is bonded to three Ge and one O at an interface, from that of the Ge there, by the stack", "what_changes": "the stack, and the atom's own place and strain", "about": "These values are gathered from the members' own records, and the series may have further members that aren't given here. A pair of members is compared in the methods that have both. The methods disagree on it if two put it in opposite orders, each by more than any stated margin, and it's otherwise too close to tell if one is within that margin. Signs are counted likewise. A percentage is null where the mean size is within the margin. Agreement between methods doesn't show that they're right.", "quantities": [{"quantity": "its shift, in eV", "methods_and_checks": ["XPS binding energies by ΔSCF in VASP 6.6.1, with plane waves to 420 eV and PAW potentials, in the screened hybrid HSE06, the meta-GGA r²SCAN and the GGA PBEsol, each self-consistent. A binding energy is the total energy with one core electron taken from one atom, less the ground state's, with the atoms held. The valence electrons relax about the hole. The hole is spherical and has no spin, and the other core electrons are frozen, so there are no multiplets, spin–orbit splittings, satellites or widths. The structures were relaxed beforehand in our DFT code's HSE06. The runs have the one k-point (¼, ¼, ¼). The electron leaves the cell, and the hole's periodic images are removed by this study's own solution of Komsa and Pasquarello's model, with the layers' calculated optical permittivities. That leaves a lone hole at its nearest interface, with the thick layer on each side going on for ever, and with any layer of under 8.5 Å between them as it is. No layer has free carriers. Each binding energy is calculated as a difference from the same line in a gas. A shift uses no measured value. The valence edge of Ge is its bulk's, at the layer's middle in the clean stack, in each functional's own bands, and a crystal's includes spin–orbit coupling. Its distance from this cell's last filled level is our DFT code's, with r²SCAN's for PBEsol. A measurement from the Fermi level is higher by that level's height over the edge. Against measurements, this study's HSE06 values (r²SCAN's at metals) were off on average by 0.32 eV (28.4%) in 55 shifts of atoms at interfaces or defects (with the right sign in 50 of the 51 of 0.3 eV or more), 0.33 eV (12.1%) in 16 shifts between layers (with the right sign in 16 of the 16 of 0.3 eV or more) and 0.42 eV (42% of a typical shift of 1 eV) in 38 lines counted from another element's or from a metal's Fermi level. Our marks are 25% with nine right signs in ten for each of the first two groups, and 0.5 eV for the third. By those, the first misses. Without GeO₂'s values, whose miss led us to change Ge's PAW file, the first group was 0.29 eV (26.6%) off, and the first misses. 49 more measured values have no calculated one. A measured peak's assignment to a bonding is itself often inferred, and some were measured on another shell, as Ga's and Ge's 3d. Of the shifts in the first two groups, Ge's 5 were 0.70 eV (39%) off, too small. As a test of the frozen core, HSE06's shifts between gas molecules were set against all-electron ΔSCF in PySCF: Ge 2p was, on average over 4 shifts, 0.04 eV (1%) too large. Each value is one atom's, in one small model, and atoms of one bonding differ by a few tenths of an eV in a glass. The core is frozen but for the hole."], "members": [{"member": "Ge1 in a stack of GeO₂ on Ge(110), 0.9 Å into the Ge from interface 2", "HSE06": 0.43, "r²SCAN": 0.41, "PBEsol": 0.34}, {"member": "Ge16 in a stack of GeO₂ on Ge(001) (model 2), 1.6 Å into the Ge from interface 2", "HSE06": 0.58, "r²SCAN": 0.57, "PBEsol": 0.52}, {"member": "Ge2 in a stack of GeO₂ on Ge(111), 1.0 Å into the Ge from interface 2", "HSE06": 0.55, "r²SCAN": 0.53, "PBEsol": 0.45}, {"member": "Ge3 in a stack of Al₂O₃ on Ge(001), 0.7 Å into the Ge from interface 2", "HSE06": 0.21, "r²SCAN": 0.2, "PBEsol": 0.16}, {"member": "Ge7 in a stack of GeO₂ on Ge(001), 1.7 Å into the Ge from interface 2", "HSE06": 0.51, "r²SCAN": 0.49, "PBEsol": 0.41}, {"member": "Ge86 in a stack of HfO₂ on Ge(001), 0.6 Å into the Ge from interface 1", "HSE06": 0.18, "r²SCAN": 0.16, "PBEsol": 0.1}, {"member": "Ge91 in a stack of SiO₂ on Ge(001), 0.9 Å into the Ge from interface 1", "HSE06": 0.41, "r²SCAN": 0.39, "PBEsol": 0.33}, {"member": "Ge93 in a stack of nitrided GeO₂ on Ge(001), 0.8 Å into the Ge from interface 1", "HSE06": 0.56, "r²SCAN": 0.53, "PBEsol": 0.45}], "agreement": {"margin": 0.1, "all methods": {"on_each_member's_sign": {"agree": 7, "disagree": 0, "too_close_to_tell": 1}, "on_each_pair's_order": {"agree": 18, "disagree": 0, "too_close_to_tell": 10}}, "r²SCAN against HSE06": {"on_each_member's_sign": {"agree": 8, "disagree": 0}, "on_each_pair's_order": {"agree": 18, "disagree": 0, "too_close_to_tell": 10}, "mean_difference": -0.0188, "mean_absolute_difference_as_percent_of_the_mean_size": 4.4, "mean_absolute_difference_in_changes_between_members_as_percent_of_their_mean_size": 3.8}, "PBEsol against HSE06": {"on_each_member's_sign": {"agree": 7, "disagree": 0, "too_close_to_tell": 1}, "on_each_pair's_order": {"agree": 18, "disagree": 0, "too_close_to_tell": 10}, "mean_difference": -0.0837, "mean_absolute_difference_as_percent_of_the_mean_size": 19.5, "mean_absolute_difference_in_changes_between_members_as_percent_of_their_mean_size": 13.7}}}]}